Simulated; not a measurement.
{"subject": "Diffusion of Mg along the Σ9 (114)[1-10] symmetric tilt boundary of Mo (bcc)", "series": ["Solutes and the host's own atoms diffusing along the Σ9 (114)[1-10] symmetric tilt boundary of Mo (bcc), in which the moving element changes", "Diffusion of Mg along grain boundaries of Mo (bcc), in which the boundary changes", "Diffusion of Mg along the Σ9 (114)[1-10] symmetric tilt boundary of metals, in which the host changes"], "method": "Plane-wave PAW r²SCAN, at a cutoff of 450 eV, with no spin–orbit coupling, zero-point energy, tunnelling or entropy. The periodic cell has 144 sites and one defect, 8.9 Å from its images. Its size is fixed, as are the atoms at its second boundary, 13.6 Å away. The perfect crystal's cell has 128 sites, and meshes that are about as dense. A learned potential proposed the defect's forms and the hops between them, some of several atoms at once, within about 4.5 Å of the boundary. An optimiser of ours then relaxed on r²SCAN's forces the forms that might be lowest, and the forms and saddles of the lowest routes, aiming at 0.03 eV/Å, on 5 k-points and with a Gaussian smearing of 0.25 eV. Those runs had no spin. It passed by those of the host's hops that the potential, corrected by the case's DFT results, put about 0.3 eV or more under their route's top. Hops in which atoms pass from site to site in a ring round the cell were left out. Each relaxed hop was traced from end to end, in steps that move no atom by more than about 1 Å, so a short one may have no points but its ends and its top. No frequencies were calculated. Each energy is a single point on 24 k-points, with a search for lower electronic states, extrapolated from a smearing of 0.15 eV. There the program solves a few k-points and interpolates to the rest, and the search's trials take a coarser mesh. The other methods are such single points on r²SCAN's deciding structures, on 24 k-points, scaled to their own volume of Mo: PBEsol (300 eV, lengths × 0.9932) and RPBE (300 eV, lengths × 1.008). Lengths, charges and moments are r²SCAN's. A route is a chain of hops that carries Mg on without end, at least partly along the named direction, and its migration barrier is its highest point over that defect's lowest form. A guest and its vacancy or extra atom travel together, within about half the cell's width, so routes on which they part are left out. Each activation energy counts from the lowest state in its own cell, so where the boundary binds the mover it can have a higher one than the crystal and still carry more. An activation energy adds the cost of forming that defect from the lowest state of Mg in the same cell, with the host's atoms taken from or given to the perfect crystal.", "known_errors": "In random cases without a gap, a second search, twice as hard and on another potential, changed the easiest direction's value by 0.03 eV on average (2% of the mean value), and by over 0.1 eV in 4 of 32, and the other direction's by 0.02 eV on average (1% of the mean value), and by over 0.1 eV in 3 of 32. In tests, mostly of metals' grain boundaries, a new search in a cell of about twice the area changed the easiest direction's value by 0.15 eV on average (8% of the mean value), and by over 0.1 eV in 7 of 12, and the other direction's by 0.13 eV on average (6% of the mean value), and by over 0.1 eV in 3 of 11. One ordered boundary or interface at 0 K isn't a real one, which is more disordered and has many routes.", "lab_check": "This sort missed its lab check, of activation energies in metals. Differences between guests in one metal were off by 0.41 eV, or 148% of their measured size. Differences between metals' self-diffusion were off by 0.50 eV, or 54% of their measured size. Most guests' measurements are of the triple product, which includes segregation, and were compared with the route's top over the guest in the perfect crystal. The median of three of our higher-energy boundaries stood for a polycrystal. Each was taken in its easiest direction, though a real polycrystal needs the harder ones too.", "clean_boundary": {"method": "r²SCAN", "crystal": "bcc", "sigma": 9, "disorientation_deg": 38.94, "energy_J_m2": 2.092, "excess_volume_A": 0.28, "work_of_separation_J_m2": 4.62, "roomiest_hole_radius_A": 2.16, "roomiest_hole_radius_in_the_bulk_A": 1.76, "repeat_in_coincidence_cells": 1, "found_by": "A search of 4,079 trials on interatomic potentials, ranked by the learned PET-MAD, varied the grains' slide, the boundary's number of atoms and its repeat, at the crystal's composition. r²SCAN relaxed the lowest candidates, and this is the lowest of those that ended soundly, or the simplest that ties with it."}, "doubts": ["Some of these results are doubtful; see the notes after them."], "in_the_perfect_crystal": [{"defect": "Mg on a site", "searched": {"PET-MAD": {"starts": 5, "forms": 1}, "r²SCAN": {"forms": 1}}, "forms": [{"form": "A", "Mg": {"neighbours_A": {"Mo": [2.78, 2.78, 2.78, 2.78, 2.78, 2.78, 2.78, 2.78, 3.12, 3.12, 3.12, 3.12, 3.12, 3.12]}, "next_atom_beyond_those_A": 4.46, "Voronoi_volume_A3": 16.1, "from_the_nearest_Mo_site_A": 0.0, "Bader_charge_e": 1.56}, "over_the_lowest_form_eV": {"r²SCAN": 0.0}}], "lowest_form_over_the_lowest_state_of_Mg_here_eV": {"r²SCAN": 0.0, "PBEsol": 0.0, "RPBE": 0.0}}, {"defect": "Mg in place of Mo, with one Mo vacancy", "searched": {"PET-MAD": {"starts": 25, "forms": 6, "paths": 12}, "r²SCAN": {"forms": 2, "paths": 2}}, "forms": [{"form": "A", "Mg": {"neighbours_A": {"Mo": [2.75, 2.75, 2.75, 2.82, 2.82, 2.82, 2.93, 3.03, 3.03, 3.03, 3.22, 3.22, 3.22]}, "next_atom_beyond_those_A": 4.27, "Voronoi_volume_A3": 18.2, "from_the_nearest_Mo_site_A": 0.19, "Bader_charge_e": 1.55}, "emptiest_Mo_site_before_it_was_emptied": {"neighbours_A": {"Mo": [2.73, 2.73, 2.73, 2.73, 2.73, 2.73, 2.73, 2.73, 3.15, 3.15, 3.15, 3.15, 3.15, 3.15]}, "next_atom_beyond_those_A": 4.46, "Voronoi_volume_A3": 15.6}, "nearest_atom_to_that_site_now_A": 2.54, "Mg_to_that_A": 2.54, "over_the_lowest_form_eV": {"r²SCAN": 0.0}}, {"form": "B", "Mg": {"neighbours_A": {"Mo": [2.78, 2.78, 2.78, 2.78, 2.78, 2.78, 2.78, 2.78, 3.11, 3.11, 3.11, 3.12, 3.13, 3.13]}, "next_atom_beyond_those_A": 4.45, "Voronoi_volume_A3": 16.2, "from_the_nearest_Mo_site_A": 0.01, "Bader_charge_e": 1.56}, "emptiest_Mo_site_before_it_was_emptied": {"neighbours_A": {"Mo": [2.73, 2.73, 2.73, 2.73, 2.73, 2.73, 2.73, 2.73, 3.15, 3.15, 3.15, 3.15, 3.15, 3.15]}, "next_atom_beyond_those_A": 4.46, "Voronoi_volume_A3": 15.6}, "nearest_atom_to_that_site_now_A": 2.68, "Mg_to_that_A": 4.45, "over_the_lowest_form_eV": {"r²SCAN": 0.2}}], "lowest_form_over_the_lowest_state_of_Mg_here_eV": {"r²SCAN": 2.92, "PBEsol": 2.84, "RPBE": 2.62}, "main_hops": [{"hop": 1, "between_forms": ["A", "A"], "atoms_that_move_A": [["Mg", 2.35]], "Mg_at_the_top": {"neighbours_A": {"Mo": [2.71, 2.71, 2.71, 2.71, 2.71, 2.71]}, "next_atom_beyond_those_A": 3.38, "Voronoi_volume_A3": 19.9, "Bader_charge_e": 1.54}, "top_over_its_two_ends_eV": {"r²SCAN": [0.64, 0.64]}, "top_over_the_lowest_form_eV": {"r²SCAN": 0.64}}, {"hop": 2, "between_forms": ["A", "B"], "atoms_that_move_A": [["Mo", 2.66]], "Mo_at_the_top": {"neighbours_A": {"Mo": [2.65, 2.66, 2.66, 2.69, 2.69, 2.7]}, "next_atom_beyond_those_A": 3.14, "Voronoi_volume_A3": 19.2, "Bader_charge_e": 0.04}, "top_over_its_two_ends_eV": {"r²SCAN": [1.4, 1.2]}, "top_over_the_lowest_form_eV": {"r²SCAN": 1.4}}], "lowest_route_in_any_direction": {"hops_in_a_repeat": 7, "repeat_A": 2.74, "highest_hop": 2, "migration_barrier_eV": {"r²SCAN": 1.4, "PBEsol": 1.31, "RPBE": 1.24}}}, {"defect": "Mg as an interstitial, or on a site beside an interstitial Mo atom", "not_calculated": "The learned potential put this defect's forms, and any routes that it found, over 1 eV above another's."}], "at_the_boundary": [{"defect": "Mg on a site", "searched": {"PET-MAD": {"starts": 28, "forms": 13}, "r²SCAN": {"forms": 1}}, "forms": [{"form": "A", "Mg": {"height_A": 0.08, "neighbours_A": {"Mo": [2.81, 2.97, 3.03, 3.07, 3.08, 3.09, 3.09, 3.09, 3.09, 3.13, 3.19, 3.31, 3.31, 3.36, 3.36, 3.61, 3.63]}, "next_atom_beyond_those_A": 4.46, "Voronoi_volume_A3": 20.1, "from_the_nearest_Mo_site_A": 0.22, "Bader_charge_e": 1.57}, "over_the_lowest_form_eV": {"r²SCAN": 0.0}}], "lowest_form_over_the_lowest_state_of_Mg_here_eV": {"r²SCAN": 0.0, "PBEsol": 0.0, "RPBE": 0.0}}, {"defect": "Mg in place of Mo, with one Mo vacancy", "searched": {"PET-MAD": {"starts": 284, "forms": 280, "paths": 432}, "r²SCAN": {"forms": 24, "paths": 14, "further_tops_looked_at": 16}}, "forms": [{"form": "A", "Mg": {"height_A": 0.1, "neighbours_A": {"Mo": [3.03, 3.06, 3.06, 3.09, 3.1, 3.11, 3.11, 3.16, 3.16, 3.2, 3.2, 3.2, 3.23, 3.24, 3.65, 3.68]}, "next_atom_beyond_those_A": 4.26, "Voronoi_volume_A3": 21.4, "from_the_nearest_Mo_site_A": 0.26, "Bader_charge_e": 1.56}, "emptiest_Mo_site_before_it_was_emptied": {"height_A": 0.08, "neighbours_A": {"Mo": [2.55, 2.6, 2.64, 2.67, 2.67, 2.67, 2.67, 2.96, 2.97, 3.07, 3.07]}, "next_atom_beyond_those_A": 4.21, "Voronoi_volume_A3": 15.1}, "nearest_atom_to_that_site_now_A": 2.19, "Mg_to_that_A": 2.47, "over_the_lowest_form_eV": {"r²SCAN": 0.0}}, {"form": "B", "Mg": {"height_A": 1.87, "neighbours_A": {"Mo": [2.61, 2.74, 2.8, 2.88, 2.92, 2.99, 3.07, 3.08, 3.09, 3.14, 3.25]}, "next_atom_beyond_those_A": 3.37, "Voronoi_volume_A3": 18.8, "from_the_nearest_Mo_site_A": 0.31, "Bader_charge_e": 1.53}, "emptiest_Mo_site_before_it_was_emptied": {"height_A": 1.47, "neighbours_A": {"Mo": [2.63, 2.64, 2.67, 2.67, 2.68, 2.68, 2.73, 2.85, 3.07, 3.17, 3.17, 3.29, 3.29]}, "next_atom_beyond_those_A": 4.32, "Voronoi_volume_A3": 15.7}, "nearest_atom_to_that_site_now_A": 1.74, "Mg_to_that_A": 3.33, "host_atoms_well_off_their_sites": 1, "over_the_lowest_form_eV": {"r²SCAN": 1.24}}, {"form": "C", "Mg": {"height_A": 1.36, "neighbours_A": {"Mo": [2.63, 2.67, 2.71, 2.75, 2.77, 2.86, 2.91, 2.97, 3.08, 3.23, 3.24, 3.33]}, "next_atom_beyond_those_A": 4.12, "Voronoi_volume_A3": 17.6, "from_the_nearest_Mo_site_A": 0.18, "Bader_charge_e": 1.51}, "emptiest_Mo_site_before_it_was_emptied": {"height_A": 0.08, "neighbours_A": {"Mo": [2.55, 2.6, 2.64, 2.67, 2.67, 2.67, 2.67, 2.96, 2.97, 3.07, 3.07]}, "next_atom_beyond_those_A": 4.21, "Voronoi_volume_A3": 15.1}, "nearest_atom_to_that_site_now_A": 2.24, "Mg_to_that_A": 2.49, "over_the_lowest_form_eV": {"r²SCAN": 1.36}}, {"form": "D", "Mg": {"height_A": 1.47, "neighbours_A": {"Mo": [2.68, 2.7, 2.72, 2.72, 2.73, 2.73, 2.73, 2.92, 2.98, 3.14, 3.14, 3.43, 3.43]}, "next_atom_beyond_those_A": 4.27, "Voronoi_volume_A3": 16.4, "from_the_nearest_Mo_site_A": 0.01, "Bader_charge_e": 1.53}, "emptiest_Mo_site_before_it_was_emptied": {"height_A": 0.08, "neighbours_A": {"Mo": [2.55, 2.6, 2.64, 2.67, 2.67, 2.67, 2.67, 2.96, 2.97, 3.07, 3.07]}, "next_atom_beyond_those_A": 4.21, "Voronoi_volume_A3": 15.1}, "nearest_atom_to_that_site_now_A": 2.17, "Mg_to_that_A": 6.29, "over_the_lowest_form_eV": {"r²SCAN": 1.57}}, {"form": "E", "Mg": {"height_A": 0.31, "neighbours_A": {"Mo": [2.6, 2.63, 2.71, 2.72, 2.74, 2.77, 2.92, 2.98, 3.02, 3.24]}, "next_atom_beyond_those_A": 3.71, "Voronoi_volume_A3": 17.7, "from_the_nearest_Mo_site_A": 0.37, "Bader_charge_e": 1.5}, "emptiest_Mo_site_before_it_was_emptied": {"height_A": 1.47, "neighbours_A": {"Mo": [2.63, 2.64, 2.67, 2.67, 2.68, 2.68, 2.73, 2.85, 3.07, 3.17, 3.17, 3.29, 3.29]}, "next_atom_beyond_those_A": 4.32, "Voronoi_volume_A3": 15.7}, "nearest_atom_to_that_site_now_A": 2.32, "Mg_to_that_A": 2.32, "over_the_lowest_form_eV": {"r²SCAN": 1.64}}, {"form": "F", "Mg": {"height_A": 3.39, "neighbours_A": {"Mo": [2.72, 2.74, 2.77, 2.84, 2.85, 2.87, 2.97, 3.04, 3.04, 3.24, 3.26, 3.26, 3.35]}, "next_atom_beyond_those_A": 3.67, "Voronoi_volume_A3": 18.3, "from_the_nearest_Mo_site_A": 0.24, "Bader_charge_e": 1.55}, "emptiest_Mo_site_before_it_was_emptied": {"height_A": 2.09, "neighbours_A": {"Mo": [2.6, 2.64, 2.72, 2.73, 2.73, 2.8, 2.89, 2.89, 3.12, 3.12, 3.16, 3.17, 3.17]}, "next_atom_beyond_those_A": 4.03, "Voronoi_volume_A3": 16.2}, "nearest_atom_to_that_site_now_A": 1.57, "Mg_to_that_A": 2.52, "host_atoms_well_off_their_sites": 1, "over_the_lowest_form_eV": {"r²SCAN": 1.77}}, {"form": "G", "Mg": {"height_A": 1.51, "neighbours_A": {"Mo": [2.62, 2.65, 2.67, 2.72, 2.72, 2.74, 2.74, 2.9, 2.98, 3.05, 3.17]}, "next_atom_beyond_those_A": 3.51, "Voronoi_volume_A3": 16.1, "from_the_nearest_Mo_site_A": 0.11, "Bader_charge_e": 1.52}, "emptiest_Mo_site_before_it_was_emptied": {"height_A": 1.47, "neighbours_A": {"Mo": [2.63, 2.64, 2.67, 2.67, 2.68, 2.68, 2.73, 2.85, 3.07, 3.17, 3.17, 3.29, 3.29]}, "next_atom_beyond_those_A": 4.32, "Voronoi_volume_A3": 15.7}, "nearest_atom_to_that_site_now_A": 2.37, "Mg_to_that_A": 5.12, "over_the_lowest_form_eV": {"r²SCAN": 1.88}}, {"form": "H", "Mg": {"height_A": 2.2, "neighbours_A": {"Mo": [2.67, 2.72, 2.75, 2.81, 2.91, 2.92, 2.96, 3.06, 3.15, 3.27, 3.35, 3.5]}, "next_atom_beyond_those_A": 4.09, "Voronoi_volume_A3": 19.7, "from_the_nearest_Mo_site_A": 0.3, "Bader_charge_e": 1.51}, "emptiest_Mo_site_before_it_was_emptied": {"height_A": 3.56, "neighbours_A": {"Mo": [2.63, 2.69, 2.73, 2.73, 2.73, 2.73, 2.75, 2.77, 3.14, 3.14, 3.15, 3.16, 3.16, 3.41]}, "next_atom_beyond_those_A": 4.27, "Voronoi_volume_A3": 15.7}, "nearest_atom_to_that_site_now_A": 2.44, "Mg_to_that_A": 2.44, "over_the_lowest_form_eV": {"r²SCAN": 2.34}}], "lowest_form_over_the_lowest_state_of_Mg_here_eV": {"r²SCAN": 1.37, "PBEsol": 1.36, "RPBE": 1.29}, "main_hops": [{"hop": 1, "between_forms": ["C", "E"], "atoms_that_move_A": [["Mg", 2.14]], "Mg_at_the_top": {"height_A": 0.79, "neighbours_A": {"Mo": [2.52, 2.58, 2.66, 2.84, 2.84, 3.08, 3.15, 3.18]}, "next_atom_beyond_those_A": 3.27, "Voronoi_volume_A3": 18.9, "Bader_charge_e": 1.49}, "top_over_its_two_ends_eV": {"r²SCAN": [0.53, 0.24]}, "top_over_the_lowest_form_eV": {"r²SCAN": 1.88}}, {"hop": 2, "between_forms": ["H", "F"], "atoms_that_move_A": [["Mg", 2.23], ["Mo", 1.08]], "Mg_at_the_top": {"height_A": 2.37, "neighbours_A": {"Mo": [2.71, 2.75, 2.78, 2.79, 2.84, 2.87, 2.94, 3.08, 3.1]}, "next_atom_beyond_those_A": 3.59, "Voronoi_volume_A3": 20.2, "Bader_charge_e": 1.51}, "top_over_its_two_ends_eV": {"r²SCAN": [0.0, 0.57]}, "top_over_the_lowest_form_eV": {"r²SCAN": 2.34}}, {"hop": 3, "between_forms": ["H", "B"], "atoms_that_move_A": [["Mo", 2.43], ["Mo", 1.12]], "Mo_at_the_top": {"height_A": 1.71, "neighbours_A": {"Mo": [2.62, 2.64, 2.68, 2.71, 2.76, 2.9, 2.95, 2.98, 3.02], "Mg": [2.95]}, "next_atom_beyond_those_A": 3.78, "Voronoi_volume_A3": 18.4, "Bader_charge_e": -0.22}, "top_over_its_two_ends_eV": {"r²SCAN": [0.1, 1.2]}, "top_over_the_lowest_form_eV": {"r²SCAN": 2.44}}, {"hop": 4, "between_forms": ["one that isn't listed", "one that isn't listed"], "atoms_that_move_A": [["Mo", 2.36], ["Mo", 1.33]], "Mo_at_the_top": {"height_A": 0.83, "neighbours_A": {"Mo": [2.38, 2.46, 2.66, 2.7, 2.78, 2.94]}, "next_atom_beyond_those_A": 3.18, "Voronoi_volume_A3": 17.7, "Bader_charge_e": -0.08}, "top_over_the_lowest_form_eV": {"r²SCAN": 2.53}}, {"hop": 5, "between_forms": ["one that isn't listed", "G"], "atoms_that_move_A": [["Mo", 2.32]], "Mo_at_the_top": {"height_A": 0.84, "neighbours_A": {"Mo": [2.43, 2.46, 2.53, 2.74, 2.83, 3.04]}, "next_atom_beyond_those_A": 3.1, "Voronoi_volume_A3": 17.6, "Bader_charge_e": -0.1}, "top_over_the_lowest_form_eV": {"r²SCAN": 2.57}}, {"hop": 6, "between_forms": ["D", "G"], "atoms_that_move_A": [["Mo", 2.24]], "Mo_at_the_top": {"height_A": 0.79, "neighbours_A": {"Mo": [2.39, 2.5, 2.59, 2.66, 2.81]}, "next_atom_beyond_those_A": 3.08, "Voronoi_volume_A3": 17.8, "Bader_charge_e": -0.09}, "top_over_its_two_ends_eV": {"r²SCAN": [1.01, 0.7]}, "top_over_the_lowest_form_eV": {"r²SCAN": 2.58}}], "lowest_route_along_[1-10]": {"hops_in_a_repeat": 10, "repeat_A": {"[1-10]": 4.46, "[22-1]": 0.0}, "highest_hop": 3, "migration_barrier_eV": {"r²SCAN": 2.44, "PBEsol": 2.38, "RPBE": 2.21}}, "lowest_route_along_[22-1]": {"hops_in_a_repeat": 19, "repeat_A": {"[1-10]": 2.23, "[22-1]": 4.73}, "highest_hop": 6, "migration_barrier_eV": {"r²SCAN": 2.58, "PBEsol": 2.52, "RPBE": 2.51}}}, {"defect": "Mg as an interstitial, or on a site beside an interstitial Mo atom", "searched": {"PET-MAD": {"starts": 194, "forms": 122, "paths": 1042}, "r²SCAN": {"forms": 13, "paths": 9, "further_tops_looked_at": 24}}, "forms": [{"form": "A", "Mg": {"height_A": 0.09, "neighbours_A": {"Mo": [2.88, 3.06, 3.11, 3.11, 3.12, 3.14, 3.14, 3.15, 3.15, 3.2, 3.23, 3.26, 3.26, 3.36, 3.36, 3.37, 3.37, 3.72, 3.73]}, "next_atom_beyond_those_A": 4.72, "Voronoi_volume_A3": 20.5, "from_the_nearest_Mo_site_A": 0.22, "Bader_charge_e": 1.59}, "Mo_atom_farthest_off_a_site": {"height_A": 0.06, "neighbours_A": {"Mo": [2.39, 2.55, 2.56, 2.58, 2.72, 2.76, 2.78]}, "next_atom_beyond_those_A": 3.26, "Voronoi_volume_A3": 16.0, "from_the_nearest_Mo_site_A": 1.23}, "Mg_to_that_A": 3.26, "host_atoms_well_off_their_sites": 2, "over_the_lowest_form_eV": {"r²SCAN": 0.0}}, {"form": "B", "Mg": {"height_A": 0.1, "neighbours_A": {"Mo": [2.87, 3.08, 3.09, 3.11, 3.12, 3.14, 3.14, 3.14, 3.14, 3.21, 3.23, 3.26, 3.26, 3.35, 3.35, 3.38, 3.39, 3.72, 3.73]}, "next_atom_beyond_those_A": 4.73, "Voronoi_volume_A3": 20.5, "from_the_nearest_Mo_site_A": 0.21, "Bader_charge_e": 1.59}, "Mo_atom_farthest_off_a_site": {"height_A": 0.13, "neighbours_A": {"Mo": [2.39, 2.54, 2.55, 2.59, 2.74, 2.74, 2.78]}, "next_atom_beyond_those_A": 3.26, "Voronoi_volume_A3": 16.0, "from_the_nearest_Mo_site_A": 1.22}, "Mg_to_that_A": 3.26, "host_atoms_well_off_their_sites": 2, "over_the_lowest_form_eV": {"r²SCAN": 0.03}}, {"form": "C", "Mg": {"height_A": 0.09, "neighbours_A": {"Mo": [2.87, 3.07, 3.1, 3.11, 3.11, 3.13, 3.14, 3.15, 3.15, 3.21, 3.23, 3.26, 3.27, 3.35, 3.37, 3.37, 3.39, 3.72, 3.73]}, "next_atom_beyond_those_A": 4.73, "Voronoi_volume_A3": 20.5, "from_the_nearest_Mo_site_A": 0.21, "Bader_charge_e": 1.59}, "Mo_atom_farthest_off_a_site": {"height_A": 0.02, "neighbours_A": {"Mo": [2.39, 2.53, 2.55, 2.61, 2.73, 2.77, 2.79]}, "next_atom_beyond_those_A": 3.24, "Voronoi_volume_A3": 16.0, "from_the_nearest_Mo_site_A": 1.22}, "Mg_to_that_A": 3.27, "host_atoms_well_off_their_sites": 2, "over_the_lowest_form_eV": {"r²SCAN": 0.04}}, {"form": "D", "Mg": {"height_A": 0.57, "neighbours_A": {"Mo": [2.44, 2.56, 2.6, 2.77, 2.77, 2.91, 2.91, 2.91, 3.02, 3.04, 3.04]}, "next_atom_beyond_those_A": 3.58, "Voronoi_volume_A3": 16.0, "from_the_nearest_Mo_site_A": 1.32, "Bader_charge_e": 1.51}, "Mo_atom_farthest_off_a_site": {"height_A": 1.18, "neighbours_A": {"Mo": [2.45, 2.48, 2.62, 2.62, 2.66, 2.67], "Mg": [2.6]}, "next_atom_beyond_those_A": 3.01, "Voronoi_volume_A3": 15.0, "from_the_nearest_Mo_site_A": 1.41}, "Mg_to_that_A": 2.6, "host_atoms_well_off_their_sites": 1, "over_the_lowest_form_eV": {"r²SCAN": 1.23}}, {"form": "E", "Mg": {"height_A": 1.44, "neighbours_A": {"Mo": [2.47, 2.56, 2.65, 2.68, 2.68, 2.7, 2.7, 2.93, 3.03, 3.03]}, "next_atom_beyond_those_A": 3.3, "Voronoi_volume_A3": 15.4, "from_the_nearest_Mo_site_A": 1.0, "Bader_charge_e": 1.51}, "Mo_atom_farthest_off_a_site": {"height_A": 0.58, "neighbours_A": {"Mo": [2.34, 2.45, 2.64, 2.65, 2.77, 2.86], "Mg": [2.56]}, "next_atom_beyond_those_A": 3.02, "Voronoi_volume_A3": 15.1, "from_the_nearest_Mo_site_A": 1.66}, "Mg_to_that_A": 2.56, "host_atoms_well_off_their_sites": 2, "over_the_lowest_form_eV": {"r²SCAN": 1.25}}, {"form": "F", "Mg": {"height_A": 1.28, "neighbours_A": {"Mo": [2.33, 2.51, 2.58, 2.58, 2.63, 2.65]}, "next_atom_beyond_those_A": 2.97, "Voronoi_volume_A3": 15.3, "from_the_nearest_Mo_site_A": 0.99, "Bader_charge_e": 1.49}, "Mo_atom_farthest_off_a_site": {"height_A": 1.03, "neighbours_A": {"Mg": [2.33], "Mo": [2.4, 2.56, 2.56, 2.72, 2.73, 2.8]}, "next_atom_beyond_those_A": 3.05, "Voronoi_volume_A3": 15.1, "from_the_nearest_Mo_site_A": 1.34}, "Mg_to_that_A": 2.33, "host_atoms_well_off_their_sites": 1, "over_the_lowest_form_eV": {"r²SCAN": 1.47}}, {"form": "G", "Mg": {"height_A": 1.58, "neighbours_A": {"Mo": [2.64, 2.65, 2.73, 2.73, 2.77, 2.77, 2.79, 2.84, 2.9, 2.99, 3.07, 3.07, 3.4, 3.4]}, "next_atom_beyond_those_A": 4.28, "Voronoi_volume_A3": 15.6, "from_the_nearest_Mo_site_A": 0.21, "Bader_charge_e": 1.55}, "Mo_atom_farthest_off_a_site": {"height_A": 1.11, "neighbours_A": {"Mo": [2.47, 2.47, 2.51, 2.66, 2.66, 2.68, 2.68, 3.08], "Mg": [2.9]}, "next_atom_beyond_those_A": 3.25, "Voronoi_volume_A3": 14.9, "from_the_nearest_Mo_site_A": 1.37}, "Mg_to_that_A": 2.9, "host_atoms_well_off_their_sites": 2, "over_the_lowest_form_eV": {"r²SCAN": 1.51}}, {"form": "H", "Mg": {"height_A": 1.51, "neighbours_A": {"Mo": [2.67, 2.72, 2.72, 2.75, 2.75, 2.75, 2.78, 2.81, 3.0, 3.2, 3.2, 3.23, 3.23]}, "next_atom_beyond_those_A": 3.57, "Voronoi_volume_A3": 16.2, "from_the_nearest_Mo_site_A": 0.06, "Bader_charge_e": 1.54}, "Mo_atom_farthest_off_a_site": {"height_A": 1.08, "neighbours_A": {"Mo": [2.27, 2.52, 2.56, 2.57, 2.63, 2.65]}, "next_atom_beyond_those_A": 2.93, "Voronoi_volume_A3": 15.1, "from_the_nearest_Mo_site_A": 1.4}, "Mg_to_that_A": 3.57, "host_atoms_well_off_their_sites": 2, "over_the_lowest_form_eV": {"r²SCAN": 1.78}}], "lowest_form_over_the_lowest_state_of_Mg_here_eV": {"r²SCAN": 1.55, "PBEsol": 1.43, "RPBE": 1.34}, "main_hops": [{"hop": 1, "between_forms": ["D", "A"], "atoms_that_move_A": [["Mo", 3.12], ["Mg", 2.47], ["Mo", 1.44], ["Mo", 1.25]], "Mg_at_the_top": {"height_A": 0.17, "neighbours_A": {"Mo": [2.46, 2.5, 2.57, 2.65, 2.67, 2.69, 2.82, 2.9]}, "next_atom_beyond_those_A": 3.24, "Voronoi_volume_A3": 15.7, "Bader_charge_e": 1.47}, "top_over_its_two_ends_eV": {"r²SCAN": [0.26, 1.49]}, "top_over_the_lowest_form_eV": {"r²SCAN": 1.49}}, {"hop": 2, "between_forms": ["E", "F"], "atoms_that_move_A": [["Mo", 1.52], ["Mg", 1.47]], "Mg_at_the_top": {"height_A": 1.26, "neighbours_A": {"Mo": [2.37, 2.54, 2.58, 2.58, 2.6, 2.73, 2.86, 2.87, 3.09]}, "next_atom_beyond_those_A": 3.5, "Voronoi_volume_A3": 15.4, "Bader_charge_e": 1.48}, "top_over_its_two_ends_eV": {"r²SCAN": [0.57, 0.34]}, "top_over_the_lowest_form_eV": {"r²SCAN": 1.82}}, {"hop": 3, "between_forms": ["G", "H"], "atoms_that_move_A": [["Mo", 1.18], ["Mo", 1.13]], "Mo_at_the_top": {"height_A": 1.09, "neighbours_A": {"Mo": [2.36, 2.52, 2.56, 2.58, 2.59, 2.7, 2.87, 2.88]}, "next_atom_beyond_those_A": 3.15, "Voronoi_volume_A3": 15.2, "Bader_charge_e": -0.21}, "top_over_its_two_ends_eV": {"r²SCAN": [0.65, 0.39]}, "top_over_the_lowest_form_eV": {"r²SCAN": 2.16}}], "lowest_route_along_[1-10]": {"hops_in_a_repeat": 8, "repeat_A": {"[1-10]": 4.46, "[22-1]": 0.0}, "highest_hop": 1, "migration_barrier_eV": {"r²SCAN": 1.49, "PBEsol": 1.54, "RPBE": 1.57}}, "lowest_route_along_[22-1]": {"hops_in_a_repeat": 5, "repeat_A": {"[1-10]": 2.23, "[22-1]": 4.73}, "highest_hop": 3, "migration_barrier_eV": {"r²SCAN": 2.16, "PBEsol": 2.24, "RPBE": 2.22}}}], "result": {"in the perfect crystal": {"carried_in_r²SCAN_by": "Mg in place of Mo, with one Mo vacancy", "activation_energy_eV": {"r²SCAN": 4.31, "PBEsol": 4.15, "RPBE": 3.86}}, "along [1-10]": {"carried_in_r²SCAN_by": "Mg as an interstitial, or on a site beside an interstitial Mo atom", "activation_energy_eV": {"r²SCAN": 3.03, "PBEsol": 2.97, "RPBE": 2.91}}, "along [22-1]": {"carried_in_r²SCAN_by": "Mg as an interstitial, or on a site beside an interstitial Mo atom", "activation_energy_eV": {"r²SCAN": 3.71, "PBEsol": 3.67, "RPBE": 3.56}}, "segregation_energy_eV_negative_if_bound": {"r²SCAN": -1.1, "PBEsol": -1.07, "RPBE": -1.07}, "easiest_top_over_the_lowest_state_in_the_perfect_crystal_eV": {"r²SCAN": 1.93, "PBEsol": 1.91, "RPBE": 1.84}, "easiest_direction_less_the_perfect_crystal_eV": {"r²SCAN": -1.28, "PBEsol": -1.17, "RPBE": -0.95}, "agreement": "The methods agree on the sign. In r²SCAN, PBEsol and RPBE the activation energy is lower along the boundary. They span 0.33 eV, or 26% of the largest.", "with_the_segregation_energy_counted": {"about": "That difference plus the segregation energy is the change in the activation energy of the flux of Mg, while it's dilute and in equilibrium with the perfect crystal. A strongly bound one soon fills its sites, and then gains less.", "easiest_direction_less_the_perfect_crystal_eV": {"r²SCAN": -2.38, "PBEsol": -2.24, "RPBE": -2.02}, "agreement": "The methods agree on the sign. In r²SCAN, PBEsol and RPBE that flux has a lower activation energy along the boundary. They span 0.36 eV, or 15% of the largest."}, "log10_rates": {"about": "The common logarithm of (kT/h) exp(−E/kT), per second, with that activation energy as E. The prefactor is assumed, and entropies and correlation are left out, so it may be off by a few powers of ten.", "at_100_C": {"easiest direction": {"r²SCAN": -28.0, "PBEsol": -27.2, "RPBE": -26.4, "spread": 1.6}, "perfect crystal": {"r²SCAN": -45.3, "PBEsol": -43.2, "RPBE": -39.2, "spread": 6.1}}, "at_400_C": {"easiest direction": {"r²SCAN": -9.5, "PBEsol": -9.1, "RPBE": -8.6, "spread": 0.9}, "perfect crystal": {"r²SCAN": -19.1, "PBEsol": -17.9, "RPBE": -15.8, "spread": 3.3}}}}, "structures": {"of": "Mg as an interstitial, or on a site beside an interstitial Mo atom, at the boundary, relaxed in r²SCAN", "cell_A": [[8.9117, 0.0, 0.0], [0.0, 9.4523, 0.0], [0.0, 0.0, 27.2938]], "boundary_at_z_A": 13.65, "symbols": "Mo Mo Mo Mo Mo Mo Mo Mo Mo Mo Mo Mo Mo Mo Mo Mo Mo Mo Mo Mo Mo Mo Mo Mo Mo Mo Mo Mo Mo Mo Mo Mo Mo Mo Mo Mo Mo Mo Mo Mo Mo Mo Mo Mo Mo Mo Mo Mo Mo Mo Mo Mo Mo Mo Mo Mo Mo Mo Mo Mo Mo Mo Mo Mo Mo Mo Mo Mo Mo Mo Mo Mo Mo Mo Mo Mo Mo Mo Mo Mo Mo Mo Mo Mo Mo Mo Mo Mo Mo Mo Mo Mo Mo Mo Mo Mo Mo Mo Mo Mo Mo Mo Mo Mo Mo Mo Mo Mo Mo Mo Mo Mo Mo Mo Mo Mo Mo Mo Mo Mo Mo Mo Mo Mo Mo Mo Mo Mo Mo Mo Mo Mo Mo Mo Mo Mo Mo Mo Mo Mo Mo Mo Mo Mo Mg", "lowest_form_A": [[1.11, 3.7, 0.08], [1.11, 1.07, 0.3], [-1.11, 3.19, 1.47], [3.34, 0.53, 25.36], [-1.11, 3.08, 26.03], [5.57, 3.7, 0.08], [5.57, 1.07, 0.3], [3.34, 3.19, 1.47], [7.8, 0.53, 25.36], [3.34, 3.08, 26.03], [3.34, 8.43, 0.08], [3.34, 5.8, 0.3], [1.11, 7.92, 1.47], [5.57, 5.26, 25.36], [1.11, 7.8, 26.03], [7.8, 8.43, 0.08], [7.8, 5.8, 0.3], [5.57, 7.92, 1.47], [10.03, 5.26, 25.36], [5.57, 7.8, 26.03], [3.34, 0.62, 2.07], [1.12, 2.65, 2.84], [1.12, 0.05, 3.54], [3.34, 2.12, 4.32], [1.12, 4.24, 5.02], [1.12, 1.61, 5.77], [-1.11, 3.72, 6.48], [3.34, 1.07, 7.28], [1.12, 3.18, 7.98], [1.12, 0.57, 8.7], [-1.11, 2.68, 9.42], [3.34, 0.02, 10.24], [1.12, 2.15, 10.94], [-1.11, 4.14, 11.6], [3.34, 1.59, 12.37], [1.06, 1.13, 13.74], [1.14, 3.66, 14.03], [3.34, 1.49, 15.13], [-1.11, 4.08, 15.86], [1.12, 2.06, 16.58], [1.13, 4.65, 17.26], [-1.11, 2.6, 18.07], [1.11, 0.48, 18.8], [1.12, 3.1, 19.51], [3.34, 0.99, 20.22], [-1.11, 3.63, 21.01], [1.12, 1.52, 21.72], [1.12, 4.14, 22.46], [3.34, 2.02, 23.17], [-1.11, 4.68, 23.96], [1.11, 2.56, 24.67], [7.8, 0.62, 2.07], [5.57, 2.65, 2.84], [5.57, 0.05, 3.54], [7.8, 2.12, 4.32], [5.57, 4.24, 5.02], [5.57, 1.61, 5.77], [3.34, 3.72, 6.49], [7.8, 1.08, 7.25], [5.57, 3.18, 7.98], [5.57, 0.57, 8.7], [3.34, 2.67, 9.46], [7.8, 0.03, 10.18], [5.57, 2.15, 10.94], [3.34, 4.17, 11.71], [7.8, 1.68, 12.32], [5.63, 1.13, 13.74], [5.54, 3.66, 14.04], [7.8, 1.59, 15.18], [3.34, 4.1, 15.75], [5.56, 2.07, 16.57], [5.55, 4.65, 17.26], [3.34, 2.59, 18.03], [5.57, 0.48, 18.8], [5.57, 3.1, 19.51], [7.8, 0.99, 20.24], [3.34, 3.63, 21.0], [5.57, 1.52, 21.72], [5.57, 4.14, 22.46], [7.8, 2.02, 23.18], [3.34, 4.68, 23.95], [5.57, 2.56, 24.67], [5.57, 5.35, 2.07], [3.34, 7.38, 2.84], [3.34, 4.78, 3.54], [5.57, 6.84, 4.32], [3.34, 8.97, 5.02], [3.34, 6.34, 5.78], [1.12, 8.44, 6.49], [5.57, 5.8, 7.27], [3.34, 7.91, 7.98], [3.34, 5.28, 8.75], [1.12, 7.38, 9.43], [5.56, 4.72, 10.2], [3.34, 6.87, 11.0], [1.03, 8.95, 11.52], [5.63, 6.21, 12.31], [3.34, 5.76, 13.73], [2.15, 8.27, 13.72], [5.63, 6.21, 15.18], [1.04, 8.88, 15.96], [3.34, 6.81, 16.48], [3.34, 9.39, 17.27], [1.12, 7.3, 18.07], [3.34, 5.2, 18.72], [3.34, 7.82, 19.5], [5.56, 5.72, 20.22], [1.12, 8.35, 21.01], [3.34, 6.24, 21.7], [3.34, 8.86, 22.46], [5.57, 6.75, 23.17], [1.12, 9.41, 23.96], [3.34, 7.28, 24.66], [10.03, 5.35, 2.07], [7.8, 7.38, 2.84], [7.8, 4.78, 3.53], [10.03, 6.85, 4.32], [7.8, 8.97, 5.01], [7.8, 6.33, 5.77], [5.57, 8.44, 6.49], [10.03, 5.8, 7.27], [7.8, 7.9, 7.95], [7.8, 5.28, 8.71], [5.57, 7.38, 9.43], [10.04, 4.72, 10.2], [7.8, 6.84, 10.92], [5.66, 8.95, 11.51], [9.97, 6.21, 12.31], [7.8, 5.47, 13.71], [4.54, 8.27, 13.71], [9.97, 6.2, 15.18], [5.64, 8.88, 15.96], [7.8, 6.77, 16.56], [7.8, 9.41, 17.31], [5.57, 7.3, 18.07], [7.8, 5.19, 18.76], [7.8, 7.81, 19.52], [10.03, 5.72, 20.22], [5.57, 8.35, 21.01], [7.8, 6.24, 21.71], [7.8, 8.87, 22.46], [10.03, 6.75, 23.17], [5.57, 9.41, 23.96], [7.8, 7.28, 24.66], [-1.11, -1.11, 13.74]], "top_of_the_easiest_route_A": [[1.11, 3.7, 0.08], [1.11, 1.07, 0.3], [-1.11, 3.19, 1.47], [3.34, 0.53, 25.36], [-1.11, 3.08, 26.03], [5.57, 3.7, 0.08], [5.57, 1.07, 0.3], [3.34, 3.19, 1.47], [7.8, 0.53, 25.36], [3.34, 3.08, 26.03], [3.34, 8.43, 0.08], [3.34, 5.8, 0.3], [1.11, 7.92, 1.47], [5.57, 5.26, 25.36], [1.11, 7.8, 26.03], [7.8, 8.43, 0.08], [7.8, 5.8, 0.3], [5.57, 7.92, 1.47], [10.03, 5.26, 25.36], [5.57, 7.8, 26.03], [3.34, 0.63, 2.07], [1.12, 2.66, 2.85], [1.12, 0.06, 3.54], [3.34, 2.13, 4.33], [1.11, 4.25, 5.03], [1.12, 1.63, 5.79], [-1.11, 3.73, 6.5], [3.34, 1.1, 7.29], [1.11, 3.2, 8.0], [1.14, 0.58, 8.74], [-1.11, 2.65, 9.48], [3.34, 0.04, 10.23], [1.1, 2.15, 11.0], [-1.19, 4.37, 11.41], [3.37, 1.63, 12.36], [1.15, 1.06, 13.77], [1.83, 3.7, 13.82], [3.36, 1.5, 15.15], [-1.13, 4.12, 15.92], [1.12, 2.05, 16.55], [1.13, 4.65, 17.26], [-1.11, 2.57, 18.07], [1.12, 0.45, 18.73], [1.12, 3.08, 19.51], [3.34, 0.97, 20.22], [-1.11, 3.62, 21.01], [1.11, 1.5, 21.7], [1.12, 4.13, 22.46], [3.34, 2.01, 23.17], [-1.11, 4.68, 23.96], [1.12, 2.55, 24.66], [7.8, 0.63, 2.08], [5.57, 2.66, 2.85], [5.57, 0.06, 3.54], [7.8, 2.13, 4.32], [5.57, 4.26, 5.02], [5.57, 1.62, 5.78], [3.34, 3.73, 6.51], [7.8, 1.11, 7.25], [5.57, 3.2, 7.98], [5.54, 0.58, 8.73], [3.35, 2.69, 9.47], [7.8, -0.01, 10.04], [5.6, 2.14, 10.97], [3.39, 4.22, 11.64], [7.77, 0.86, 12.3], [5.57, 1.08, 13.75], [5.36, 3.66, 14.06], [7.77, 1.39, 15.25], [3.39, 4.12, 15.88], [5.56, 2.03, 16.58], [5.58, 4.65, 17.28], [3.35, 2.56, 18.06], [5.57, 0.44, 18.74], [5.57, 3.08, 19.52], [7.8, 0.97, 20.22], [3.34, 3.62, 21.0], [5.57, 1.5, 21.71], [5.57, 4.13, 22.46], [7.8, 2.01, 23.17], [3.34, 4.68, 23.95], [5.57, 2.55, 24.66], [5.57, 5.35, 2.07], [3.34, 7.38, 2.84], [3.34, 4.79, 3.54], [5.57, 6.86, 4.32], [3.34, 8.98, 5.02], [3.34, 6.35, 5.78], [1.12, 8.46, 6.49], [5.56, 5.82, 7.27], [3.34, 7.93, 7.99], [3.34, 5.3, 8.73], [1.12, 7.42, 9.46], [5.55, 4.8, 10.2], [3.34, 6.88, 10.97], [1.2, 8.91, 11.72], [5.57, 6.38, 12.38], [3.35, 5.8, 13.74], [3.34, 8.42, 13.94], [5.58, 6.26, 15.14], [1.13, 8.8, 15.76], [3.34, 6.78, 16.55], [3.34, 9.36, 17.26], [1.11, 7.3, 18.04], [3.34, 5.19, 18.77], [3.34, 7.81, 19.5], [5.57, 5.7, 20.22], [1.12, 8.34, 21.0], [3.34, 6.24, 21.71], [3.34, 8.86, 22.45], [5.57, 6.74, 23.17], [1.12, 9.4, 23.95], [3.34, 7.28, 24.66], [10.02, 5.35, 2.08], [7.8, 7.38, 2.84], [7.8, 4.79, 3.54], [10.03, 6.86, 4.33], [7.8, 8.98, 5.02], [7.8, 6.35, 5.76], [5.57, 8.46, 6.49], [10.03, 5.82, 7.29], [7.8, 7.92, 7.96], [7.8, 5.34, 8.69], [5.56, 7.42, 9.46], [10.03, 4.78, 10.25], [7.8, 6.98, 10.99], [5.49, 8.9, 11.7], [10.03, 6.37, 12.38], [7.8, 5.72, 13.74], [7.8, 8.28, 14.15], [10.02, 6.24, 15.15], [5.55, 8.8, 15.76], [7.8, 6.77, 16.56], [7.8, 9.35, 17.28], [5.57, 7.3, 18.04], [7.8, 5.19, 18.77], [7.8, 7.81, 19.51], [10.03, 5.7, 20.21], [5.57, 8.35, 21.0], [7.8, 6.24, 21.71], [7.8, 8.86, 22.46], [10.03, 6.74, 23.17], [5.57, 9.4, 23.95], [7.8, 7.28, 24.66], [-0.77, 3.11, 13.48]]}, "notes_on_the_results": {"doubts": ["For Mg as an interstitial, or on a site beside an interstitial Mo atom, at the boundary: its highest hop along [1-10] moves 4 atoms at once, by 8.3 Å in all, in a cell only 8.9 Å wide, so its barrier may depend on that width."]}, "run_times": ["search for forms and paths on the learned potential PET-MAD, 26 runs (127 to 145 atoms): 2 to 3,639 s each on 8 vCPUs (AMD EPYC, Intel Xeon).", "search for forms and paths on the learned potential PET-MAD, 2 runs (143 to 145 atoms): 3,381 to 5,985 s each on 16 vCPUs (AMD EPYC).", "force constants on the learned potential PET-MAD, from which DFT's optimiser starts, 23 runs (143 to 145 atoms): 30 to 154 s each on 8 vCPUs (AMD EPYC, Intel Xeon).", "r²SCAN relaxations of forms, paths and saddles in the DFT code, 29 runs (143 to 145 atoms): 15 to 172 s each on one H100.", "r²SCAN single point, with a search for lower electronic states, in the DFT code, 31 runs (127 to 145 atoms): 32 to 76 s each on one H100.", "PBEsol stresses of the perfect crystal, for its lattice, in the DFT code (1 atoms): 5 s on 16 vCPUs (AMD EPYC).", "PBEsol single point, with a search for lower electronic states, in the DFT code, 12 runs (127 to 145 atoms): 20 to 33 s each on one H100.", "RPBE stresses of the perfect crystal, for its lattice, in the DFT code (1 atoms): 4 s on 16 vCPUs (AMD EPYC).", "RPBE single point, with a search for lower electronic states, in the DFT code, 12 runs (127 to 145 atoms): 19 to 34 s each on one H100.", "r²SCAN single point, with a search for lower electronic states, in the DFT code (144 atoms): 53 s on one H200.", "PBEsol single point, with a search for lower electronic states, in the DFT code (144 atoms): 33 s on one H200.", "RPBE single point, with a search for lower electronic states, in the DFT code (144 atoms): 27 s on one H200.", "r²SCAN relaxations of forms, paths and saddles in the DFT code, 5 runs (127 to 128 atoms): 361 to 1,379 s each on 8 vCPUs (AMD EPYC 9755).", "r²SCAN single point, with a search for lower electronic states, in the DFT code (128 atoms): 265 s on 16 vCPUs (AMD EPYC).", "PBEsol single point, with a search for lower electronic states, in the DFT code (128 atoms): 143 s on 16 vCPUs (AMD EPYC).", "RPBE single point, with a search for lower electronic states, in the DFT code (128 atoms): 108 s on 16 vCPUs (AMD EPYC)."]}